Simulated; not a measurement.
{"formula": "FrNbOBr4", "space_group": "C2", "property": "effective masses", "method": {"name": "r²SCAN+rVV10 without spin–orbit coupling or phonons, as the bare bands' conductivity masses, averaged over each edge's carriers at 300 K", "program": "The DFT code and BoltzTraP2 26.3.1"}, "notes": ["A carrier's mass is the harmonic mean over directions.", "The distance to the next band is the least at one k-point, among the states within 0.1 eV of the edge.", "Spin–orbit coupling on its heavy atoms can change the masses markedly.", "Coordinates of k are in the reciprocal axes of the conventional cell.", "The remaining notes are on the crystal's structure and ground state.", "Nearly all the compounds of Fr from which the hull is built are copies of like elements' compounds, so a missing competing phase is likelier than usual.", "The gap of a halide in r²SCAN+rVV10 is typically 25 to 35% too narrow, by our tests.", "With spin–orbit coupling a gap in r²SCAN+rVV10 is usually too narrow, so it needn't be nearer the real one than the gap without."], "caution": "Some of these results are doubtful; see the notes after them.", "structure": {"cell": {"a": 12.949, "b": 4.074, "c": 8.548, "beta": 110.8}, "sites": [["Fr", "2a", 0, 0, 0], ["Nb", "2b", 0, 0.4272, 0.5], ["O", "2b", 0, 0.998, 0.5], ["Br", "4c", 0.1418, 0.5067, 0.3616], ["Br", "4c", 0.1553, 0.5018, 0.7871]], "relaxed_in": "r²SCAN+rVV10", "starting_structure": "a guess, made by putting other elements into another crystal's structure, with its cell estimated from like compounds, by learned potentials and a fit to DFT's volumes"}, "values": {"electron_mass_mₑ": 2.9, "electron_masses_by_direction_mₑ": {"at 3° from c": 1.4, "along b": 3.7, "at 3° from the normal to the bc plane": 15}, "electron_density_of_states_mass_mₑ": 5.2, "effective_density_of_conduction_states_at_300_K_per_cm3": 2.9e+20, "conduction_bottom_at": "zone-boundary point k = (1, 0, 0)", "distance_to_the_next_conduction_band_eV": 0.7, "hole_mass_mₑ": 3.1, "hole_masses_by_direction_mₑ": {"at 23° from [101]": 1.9, "along b": 4.0, "at 2° from [10−1]": 5.2}, "hole_density_of_states_mass_mₑ": 3.9, "effective_density_of_valence_states_at_300_K_per_cm3": 1.9e+20, "valence_top_at": "zone-boundary point k = (1, 0, −0.5)", "distance_to_the_next_valence_band_eV": 0.1}, "ground_state": {"method": "r²SCAN+rVV10", "program": "dft", "energy_above_hull_meV_per_atom": 10, "magnetic_order": "none"}, "notes_on_the_results": {"notes": ["HSE06 puts the valence top at Γ, so the holes' masses may differ from these."], "on_the_method": {"known_error": "We have no test on bands as narrow as its holes', whose masses depend strongly on the functional, and whose real carriers often hop as small polarons, while in our tests the electrons' masses of 12 semiconductors were 8% off HSE06's."}}, "run_times": {"this_property": ["r²SCAN+rVV10 single point with band energies, 2 runs (7 atoms, 60 k-points): 53 s (bands at 1 k-point) and 60 s (bands at 72 k-points) on 4 vCPUs (Intel Xeon).", "r²SCAN+rVV10 single point with band energies, 4 runs (7 atoms, 60 k-points): from 13 s (bands at 292 k-points) to 43 s (bands at 320 k-points) on 16 vCPUs, summing to 2.0 min.", "BoltzTraP2, band interpolation and Boltzmann transport (7 atoms, 5 bands, 585 irreducible k-points): 6 s on 4 vCPUs (AMD EPYC).", "Together these used 40 vCPU-minutes."]}}